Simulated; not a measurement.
{"film": "amorphous In–Ti oxide (In:Ti = 5:1)", "defect": "an oxygen vacancy", "series": "Oxygen vacancies in amorphous In–Ti oxide (In:Ti = 5:1), from site to site", "method": "Plane-wave PAW DFT in our DFT code, at the one k-point (¼, ¼, ¼) and at the film's own fixed lattice. r²SCAN found the structures, with the middle of a smooth cutoff at 330 eV in the searches and then at 540 eV. HSE06, DD-PBE0 and HISS are single points at those structures, at 510 eV. DD-PBE0 has 1/ε∞ = 0.24 of exact exchange, by the film's calculated ε∞, and HISS is a double range-separated hybrid. An even number of electrons was relaxed without spin, and then tested for a lower magnetic state in r²SCAN, but in the hybrids' single points only at saddles with a narrow gap, and where Ti has about a fifth or more of r²SCAN's highest filled level. \"HSE06, relaxed\" is no single point, but has each structure converged again in HSE06. At each charge DFT relaxed starting structures about the site, and for a full shell that stayed there a learned potential proposed more. The lowest form at the site was taken, which needn't be the lowest in the cell. Where hops were searched, it then settled, step by step, into any lower minimum that it reaches with its electrons kept, either over less than 0.2 eV or, if that minimum is no hop away, by a way no higher than its lowest hop. Values are for the settled form unless they say otherwise. No search was made for single electrons on one or two Ti ions, which r²SCAN may not hold. A vacancy lies at that O site of the perfect film which is left over when all O are matched to those by the least movement, so it can move while trapped electrons stay on some of the same metals. An ionised one often settles at another site, and its main level then includes that move. Annealing, which wasn't done, would let an ionised one find lower sites and the glass close up further about it, and so raise its levels. Where no other start held two electrons, some moved metals or an O by 1 to 3 Å to make room for them, and how fast such a form arises is unknown. A hop moves an O or H by over 1.5 Å to another site, or changes what an H is bonded to. It keeps any trapped electrons at every minimum and saddle on its way, and in r²SCAN has a barrier back of at least 0.15 eV. Its barrier is r²SCAN's highest saddle over the start, with no zero-point energy or correction for images. Where it has several, those within 0.1 eV of that one were tested too, and some lower ones, as where its prefactor is large. Its rate adds the waiting time over any of them that lengthens the wait by a quarter or more in some method. An untested one may still be the slowest. A rate is along that one way, and counts no time in any minimum but the start. A hop's end may fall further. A single hop may be undone, so these aren't the activation energies of diffusion. Climbing-image nudged elastic bands (NEBs) ran towards the likeliest neighbouring minima. A saddle was sought at each hump, and any that converged was relaxed down both sides, until saddles, or NEBs with no hump, joined the two ends, or a few rounds had run. The lowest hops found are given, with each sort of end in turn. Rates are from harmonic transition-state theory with quantum modes and no thermal expansion, times Skodje and Truhlar's tunnelling factor for a parabolic barrier. A prefactor is one saddle's rate divided by exp(−barrier/kT), so it includes the zero-point energy, which the barrier leaves out. Every method's rate has r²SCAN's prefactor, in which any other mode within 15 cm⁻¹ of zero counts as 15. The modes are the whole cell's, at the lower cutoff. Structures and charges are r²SCAN's. A metal counts as bonded to O and to H within 2.65 and 2.45 Å for In and 2.55 and 2.3 Å for Ti. A bond to O is broken or made if it passes that by 0.15 Å on both sides. Coordinates are in Å from the O, the vacant site, the H or the middle of two H.", "film's_making": "The film is modelled by 6 cubic and periodic cells of 155 atoms, with no surface and no hydrogen of their own. They're fully oxidised (In at +3, Ti at +4), so no cation dopes them, and they have no carriers. A learned potential cooled each from a melt, at 30 K/ps from 1,900 to 700 K, at no pressure. Its cations began mixed at random, and cells so small can't show whether they would separate. 1 more of this film's cells was dropped for beginning to crystallise. r²SCAN relaxed the cells to zero pressure, though a cube keeps a shear stress, mostly of 1 to 2 GPa, and aged them: it put a vacancy (neutral, and +2) or a proton at each O, or a hydride beside each metal atom, relaxed, undid that and relaxed again, and kept forms that were over 0.04 eV lower with no O–O or metal–metal bond. A wider search can still find lower ones. A sputtered or ALD film isn't made so, and its structure may differ.", "known_errors": "A random sample of defects was repeated, across some tens of amorphous oxides of In or Sn with various other cations. At the same structures, 55 r²SCAN barriers differed in VASP by 0.04 eV (root mean square; 5% of their mean). Against the RPA at the same structures, 227 barriers differed by 14% of their mean in r²SCAN, 8% in HSE06, 7% in DD-PBE0 and 18% in HISS (root mean squares). On average r²SCAN's were 7% lower, and HISS's 7% higher. The following tests are of the same methods in amorphous In–Ga–Zn oxides, and not in this film. At 34 sites r²SCAN's search was repeated with twice the effort and another seed. Of their 50 lowest barriers, 37 stayed within 0.05 eV. The rest moved by a median of 24%, and three several-fold, mostly as the defect began in another form. At the full cutoff and with opposite finite differences, 12 hops' r²SCAN prefactors moved by 0.08 of a decade (root mean square; 20%), but the harmonic approximation itself wasn't tested. Converged again in cells eight times as large, in r²SCAN at the lower cutoff, 61 barriers moved by 0.10 eV (root mean square; 12% of their mean), and most where the defect rearranges the film widely. Nine more had saddles whose filled level lay over r²SCAN's conduction edge or within 0.3 eV of it, and at least four of those ionised. Even with their electrons kept at the defect, the nine fell by 25% on average (17% in HSE06 at those structures), and two by over 75%. ", "lab_check": "Nothing that this method gives for defects in this film has been checked against measurements. Against six measured amorphous oxides with Sn or Mg, HSE06's gaps were on average 31% too narrow, and HISS's and DD-PBE0's 12 and 15% off (root mean squares). What follows is of the same method in oxides of In, Ga and Zn alone. We found no measured barrier or rate that is known to be this defect's, so these values are unchecked. Models of films' anneals and transistors' drift that were built on like calculations have missed their tests against measurements.", "cell": {"atoms": "In50 Ti10 O95", "side_Å": 12.6, "film's_density_g/cm³": 6.37}, "site": "cell 4, site 86 (In3), an O that was chosen at random, apart from its cell's others", "charges": [{"charge": "+2", "start": {"vacant_O_site_in_the_perfect_film,_which_isn't_the_chosen_one": {"its_metals_(and_how_many_O_each_has)": "Ti at 1.84 Å (5 O), In at 2.04 Å (6 O), In at 2.15 Å (7 O)", "Bader_charge_e": -1.23, "electron's_potential_energy_over_the_mean_at_O_eV": 0.36}}, "search": "27 relaxations at neighbouring places, 46 NEBs and 43 saddles, after pooling with another search in this cell", "hops": [{"hop": "the vacancy moves", "saddles_on_the_way": 1, "at_the_highest": "a rearrangement on the way", "film's_change": {"furthest_move": "O by 2.38 Å", "move_over_0.5_Å": "8 O and 1 Ti", "bonds_broken": "2 In–O and 2 Ti–O", "bonds_made": "5 In–O and 2 Ti–O"}, "saddle": {"its_unstable_mode_moves_most": "O", "moving_O's_metals": "Ti at 1.88 Å (5 O), In at 2.05 Å (6 O), In at 2.15 Å (7 O)", "atoms_within_3.5_Å_of_the_moving_O_xyz": "O 0.00 0.00 0.00; Ti -0.95 -0.85 1.38; In -0.29 -0.58 -1.95; In 1.04 1.87 -0.19; O -0.47 -2.45 0.35; O 2.44 0.20 0.79; Ti 2.24 -1.42 0.22; O 1.09 1.08 -2.22; O 0.11 -0.43 2.75; O -2.29 0.39 1.55; O -1.33 2.51 -0.29; O 1.58 -1.73 -1.92; O 0.50 2.46 1.79; O -1.77 0.81 -2.73", "imaginary_wavenumber_cm⁻¹": 85}, "end": {"metals_about_the_emptied_site": "InTi2"}, "end_over_the_start_eV": {"r²SCAN": 0.18, "HSE06": 0.09, "DD-PBE0": 0.09, "HISS": 0.01}, "barrier_eV": {"r²SCAN": 0.38, "HSE06": 0.34, "DD-PBE0": 0.34, "HISS": 0.33}, "barrier's_range_across_methods": {"eV": 0.05, "percent_of_their_mean": 13}, "repeats": [{"method": "Exact exchange with RPA correlation in our DFT code, on r²SCAN's orbitals, with a screening cutoff of 200 eV and at the same k-point and structures. The program warns of so coarse a mesh, but in one InGaZnO₄ cell a 2×2×2 one moved a level and two barriers by under 0.01 eV (about 1% of a barrier).", "barrier_eV": 0.31}], "zero-point_change_eV": 0.03, "rates": {"100 °C": {"prefactor_THz": 1.6, "log10_of_the_rate_per_second": {"r²SCAN": 7.1, "HSE06": 7.6, "DD-PBE0": 7.6, "HISS": 7.7}, "range_in_decades": 0.6}, "250 °C": {"prefactor_THz": 2.0, "log10_of_the_rate_per_second": {"r²SCAN": 8.7, "HSE06": 9.0, "DD-PBE0": 9.0, "HISS": 9.1}, "range_in_decades": 0.4}, "400 °C": {"prefactor_THz": 2.2, "log10_of_the_rate_per_second": {"r²SCAN": 9.5, "HSE06": 9.8, "DD-PBE0": 9.8, "HISS": 9.9}, "range_in_decades": 0.3}}}, {"hop": "the vacancy moves", "saddles_on_the_way": 2, "film's_change": {"furthest_move": "O by 2.48 Å", "move_over_0.5_Å": "7 O, 1 Ti and 1 In", "bonds_broken": "4 In–O and 2 Ti–O", "bonds_made": "4 In–O and 1 Ti–O"}, "saddle": {"its_unstable_mode_moves_most": "Ti", "moving_O's_metals": "In at 2.10 Å (6 O), In at 2.11 Å (5 O), Ti at 2.15 Å (6 O)", "atoms_within_3.5_Å_of_the_moving_O_xyz": "O 0.00 0.00 0.00; In 1.23 1.63 0.49; In -0.68 -1.23 1.57; Ti 0.35 0.11 -2.11; O 1.43 -1.32 -1.79; O 1.15 1.68 -1.73; O -1.33 0.94 -2.16; O -1.95 0.40 1.97; O 0.94 -2.64 0.65; In -0.32 -2.81 -1.06; O 3.01 0.44 0.26; O -0.38 3.08 -0.24; In 2.67 -1.62 0.01; In -2.67 1.60 0.41; O -1.13 -1.52 -2.50; O -1.98 -2.56 0.51; O 1.31 2.00 2.52", "imaginary_wavenumber_cm⁻¹": 86}, "end": {"metals_about_the_emptied_site": "In3Ti"}, "end_over_the_start_eV": {"r²SCAN": 0.67, "HSE06": 0.68, "DD-PBE0": 0.68, "HISS": 0.73}, "barrier_eV": {"r²SCAN": 0.95, "HSE06": 0.88, "DD-PBE0": 0.89, "HISS": 0.85}, "barrier's_range_across_methods": {"eV": 0.09, "percent_of_their_mean": 11}, "zero-point_change_eV": 0.01, "rates": {"100 °C": {"prefactor_THz": 4.2, "log10_of_the_rate_per_second": {"r²SCAN": -0.2, "HSE06": 0.7, "DD-PBE0": 0.6, "HISS": 1.1}, "range_in_decades": 1.3}, "250 °C": {"prefactor_THz": 4.9, "log10_of_the_rate_per_second": {"r²SCAN": 3.6, "HSE06": 4.2, "DD-PBE0": 4.1, "HISS": 4.5}, "range_in_decades": 0.9}, "400 °C": {"prefactor_THz": 5.2, "log10_of_the_rate_per_second": {"r²SCAN": 5.6, "HSE06": 6.1, "DD-PBE0": 6.1, "HISS": 6.3}, "range_in_decades": 0.7}}}, {"hop": "the vacancy moves", "saddles_on_the_way": 1, "film's_change": {"furthest_move": "O by 2.33 Å", "move_over_0.5_Å": "9 O and 1 In", "bonds_broken": "3 In–O and 2 Ti–O", "bonds_made": "7 In–O"}, "saddle": {"its_unstable_mode_moves_most": "O", "moving_O's_metals": "Ti at 1.83 Å (6 O), In at 2.01 Å (6 O)", "atoms_within_3.5_Å_of_the_moving_O_xyz": "O 0.00 0.00 0.00; Ti -0.80 1.57 -0.49; In 1.70 -0.97 -0.46; O -2.30 0.95 0.31; O 0.13 2.53 0.73; Ti 0.33 -1.07 2.45; In -2.46 -1.12 -0.67; O -0.86 0.29 2.70; O 1.03 -2.39 1.18; O -0.78 -2.45 -1.32; O 2.49 0.94 -1.13; O -1.93 0.39 -2.20; O 0.61 -0.75 -2.84; O -1.90 -2.12 1.10; In 2.47 1.89 0.74; O 3.06 -0.22 1.25; O 0.37 2.86 -1.87", "imaginary_wavenumber_cm⁻¹": 84}, "end": {"metals_about_the_emptied_site": "InTi2"}, "end_over_the_start_eV": {"r²SCAN": 0.69, "HSE06": 0.45, "DD-PBE0": 0.47, "HISS": 0.21}, "barrier_eV": {"r²SCAN": 0.99, "HSE06": 0.77, "DD-PBE0": 0.78, "HISS": 0.57}, "barrier's_range_across_methods": {"eV": 0.42, "percent_of_their_mean": 53}, "zero-point_change_eV": 0.09, "rates": {"100 °C": {"prefactor_THz": 0.12, "log10_of_the_rate_per_second": {"r²SCAN": -2.3, "HSE06": 0.7, "DD-PBE0": 0.5, "HISS": 3.3}, "range_in_decades": 5.6}, "250 °C": {"prefactor_THz": 0.18, "log10_of_the_rate_per_second": {"r²SCAN": 1.7, "HSE06": 3.9, "DD-PBE0": 3.7, "HISS": 5.7}, "range_in_decades": 4.0}, "400 °C": {"prefactor_THz": 0.22, "log10_of_the_rate_per_second": {"r²SCAN": 4.0, "HSE06": 5.6, "DD-PBE0": 5.5, "HISS": 7.1}, "range_in_decades": 3.1}}}, {"hop": "the vacancy moves", "saddles_on_the_way": 1, "film's_change": {"furthest_move": "O by 2.72 Å", "move_over_0.5_Å": "8 O", "bonds_broken": "6 In–O and 3 Ti–O", "bonds_made": "6 In–O and 2 Ti–O"}, "saddle": {"its_unstable_mode_moves_most": "O", "moving_O's_metals": "Ti at 1.92 Å (6 O), In at 2.11 Å (6 O), In at 2.41 Å (7 O)", "atoms_within_3.5_Å_of_the_moving_O_xyz": "O 0.00 0.00 0.00; Ti -1.32 0.45 -1.32; In 2.06 0.34 0.25; In -1.15 0.79 1.96; O -2.39 0.52 0.17; O -0.31 -0.87 -2.42; In 0.76 -2.28 -1.15; O -1.37 -1.32 2.00; O -0.02 1.72 -2.21; O 1.43 0.80 2.28; O 2.22 -0.75 -1.63; Ti -0.09 -2.56 2.06; O 1.80 2.75 0.30; O 2.77 -1.47 1.22", "imaginary_wavenumber_cm⁻¹": 72}, "end": {"metals_about_the_emptied_site": "In2Ti"}, "end_over_the_start_eV": {"r²SCAN": 0.1, "HSE06": -0.05, "DD-PBE0": -0.03, "HISS": -0.16}, "barrier_eV": {"r²SCAN": 1.18, "HSE06": 1.02, "DD-PBE0": 1.03, "HISS": 0.93}, "barrier's_range_across_methods": {"eV": 0.26, "percent_of_their_mean": 25}, "zero-point_change_eV": 0.05, "rates": {"100 °C": {"prefactor_THz": 0.62, "log10_of_the_rate_per_second": {"r²SCAN": -4.2, "HSE06": -1.9, "DD-PBE0": -2.2, "HISS": -0.8}, "range_in_decades": 3.4}, "250 °C": {"prefactor_THz": 0.85, "log10_of_the_rate_per_second": {"r²SCAN": 0.5, "HSE06": 2.1, "DD-PBE0": 2.0, "HISS": 3.0}, "range_in_decades": 2.5}, "400 °C": {"prefactor_THz": 0.98, "log10_of_the_rate_per_second": {"r²SCAN": 3.1, "HSE06": 4.4, "DD-PBE0": 4.3, "HISS": 5.0}, "range_in_decades": 1.9}}}], "notes": ["At the start, relaxing in HSE06 led to another structure, with a move of 0.7 Å, so that has no value."]}, {"charge": "0", "start": {"vacant_O_site_in_the_perfect_film": {"its_metals_(and_how_many_O_each_has)": "In at 2.04 Å (6 O), In at 2.09 Å (6 O), In at 2.12 Å (6 O)", "Bader_charge_e": -1.28, "electron's_potential_energy_over_the_mean_at_O_eV": 0.48}, "trapped_electrons": {"of_the_highest_filled_level": "In with 3 O has 26% (and gains 0.91 e), In with 5 O has 6% (and gains 0.20 e)", "closest_of_those_metals": "In–In at 3.21 Å, against 4.07 in the perfect film"}}, "search": "14 relaxations at neighbouring places, 14 NEBs and 14 saddles", "ionising": "It can give electrons to the conduction band. In r²SCAN the lowest such way found has its top 0.68 eV over the start. That is only an upper bound, and has no rate, since the band lies well over its true edge at this k-point. That way is lower than any hop that was found at this charge, so in r²SCAN it would probably ionise first.", "hops": [{"hop": "the vacancy moves", "saddles_on_the_way": 1, "film's_change": {"furthest_move": "O by 2.79 Å", "move_over_0.5_Å": "10 O, 5 In and 1 Ti", "bonds_broken": "9 In–O", "bonds_made": "9 In–O and 1 Ti–O"}, "saddle": {"its_unstable_mode_moves_most": "O", "moving_O's_metals": "In at 2.15 Å (5 O), In at 2.17 Å (6 O), In at 2.26 Å (4 O)", "atoms_within_3.5_Å_of_the_moving_O_xyz": "O 0.00 0.00 0.00; In 1.42 -0.94 -1.31; In -1.86 -0.04 1.13; In 1.42 1.51 0.90; O -0.48 -0.89 2.62; O 0.57 2.82 -0.57; O 0.67 0.31 -2.84; O -1.90 2.02 1.37; In 1.02 -2.32 1.84; In -1.71 2.73 -0.53; O 0.40 -2.69 -1.96; O 2.27 -2.48 -0.06; O 0.63 1.71 2.86", "imaginary_wavenumber_cm⁻¹": 114}, "end": {"trapped_electrons": {"of_the_highest_filled_level": "In with 3 O has 24% (and gains 0.71 e), In with 4 O has 15% (and gains 0.47 e)", "closest_of_those_metals": "In–In at 2.94 Å, against 3.80 in the perfect film"}, "metals_about_the_emptied_site": "In3"}, "end_over_the_start_eV": {"r²SCAN": -0.05, "HSE06": -0.23, "DD-PBE0": -0.21, "HISS": -0.48, "HSE06, relaxed": -0.2}, "barrier_eV": {"r²SCAN": 1.45, "HSE06": 1.52, "DD-PBE0": 1.57, "HISS": 1.75, "HSE06, relaxed": 1.55}, "barrier's_range_across_methods": {"eV": 0.3, "percent_of_their_mean": 19}, "zero-point_change_eV": 0.01, "rates": {"100 °C": {"prefactor_THz": 1.0, "log10_of_the_rate_per_second": {"DD-PBE0": -9.2}}, "250 °C": {"prefactor_THz": 1.1, "log10_of_the_rate_per_second": {"DD-PBE0": -3.1}}, "400 °C": {"prefactor_THz": 1.1, "log10_of_the_rate_per_second": {"DD-PBE0": 0.3}}}, "notes": ["At the saddle, in r²SCAN, HSE06, HISS and relaxed HSE06, the highest filled level lies over the conduction edge or within 0.3 eV of it, so in a larger cell the band may take its electrons."]}], "notes": ["The search went on past any minimum in which its electrons stayed on the same two metals, or in the same lone pair of a Sn, Sb or Ge, and counted that as its own site."]}], "note_on_the_runs": "A run of rough relaxations has up to four, with the time of all and the steps of the longest.", "run_times": ["rough r²SCAN relaxations of a search, in our DFT code, 15 runs (154 atoms): 274 to 1,173 s each on 4 vCPUs (AMD EPYC, Intel Xeon).", "rough r²SCAN bands, with their saddles and descents, in our DFT code, 60 runs (154 atoms): 202 to 4,638 s each on 4 vCPUs (AMD EPYC, AMD EPYC 9755, Intel Xeon).", "r²SCAN saddle search and single point, in our DFT code, 6 runs (154 atoms): 318 to 567 s each on 8 vCPUs (AMD EPYC, AMD EPYC 9755).", "a rough r²SCAN saddle and its descents, in our DFT code, 2 runs (154 atoms): 354 to 371 s each on 4 vCPUs (AMD EPYC 9755, Intel Xeon).", "single points in HSE06, DD-PBE0, HISS, with the search for lower states, in our DFT code, 10 runs (154 atoms): 39 to 124 s each on one H100.", "HSE06 saddle search and single point, in our DFT code, 5 runs (154 atoms): 33 to 43 s each on one H100.", "r²SCAN relaxation and single point, in our DFT code, 5 runs (154 atoms): 254 to 387 s each on 8 vCPUs (AMD EPYC, AMD EPYC 9755).", "HSE06 relaxation and single point, in our DFT code, 5 runs (154 atoms): 21 to 24 s each on one H100.", "the whole cell's rough r²SCAN force constants, by finite differences, in our DFT code, 7 runs (154 atoms): 135 to 175 s each on one H100.", "single point with r²SCAN, then the RPA, in our DFT code, 3 runs (154 atoms): 81 to 87 s each on one H100."]}